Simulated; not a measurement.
{"material": "amorphous Si₉₀Sr₁₀ oxynitride with 17% N", "family": "silicate, aluminate and oxynitride glasses", "design": {"Al": 0, "Mg": 0, "Sr": 10, "La": 0, "Y": 0, "Sc": 0, "Ta": 0, "Ti": 0, "nitrogen": 17}, "nominal_atomic_percent": {"Si": 32.71, "Sr": 3.63, "O": 52.83, "N": 10.82}, "method": "One small cell of this glass, which a learned potential quenched from the melt. r²SCAN in the DFT code relaxed the atoms without spin, in a cell whose volume the potential had set, and HSE06 was run on the result. A gap lies between a cell's highest filled and lowest empty levels at Γ, so tail and defect states count. The formation energy is from the elements' crystals and O₂ and N₂ molecules, with no correction. The quench is many orders of magnitude faster than any real melt's, and the glass has no hydrogen or pores, so a deposited film may be denser or lighter. This composition may crystallise, unmix or lose nitrogen when it is really melted.", "check_against_measurements": "None of these values has been checked against measurements.", "atoms_in_the_cell": {"N": 8, "O": 41, "Si": 25, "Sr": 3}, "shows_crystalline_order": false, "formation_energy_ev_per_atom": -2.589, "r2scan_gap_ev": 3.789, "hse06_gap_ev": 4.717, "relaxation": {"converged": true, "steps": 5, "energy_change_ev": -0.082, "largest_force_left_ev_per_angstrom": 0.051}, "structure_from_the_learned_potential": {"cubic_cell_side_angstrom": 10.278, "positions_angstrom": {"N": [[2.692, 5.144, 1.145], [3.178, 2.584, 0.052], [6.14, 9.795, 6.766], [8.789, 2.684, 3.586], [1.031, 9.162, 8.797], [8.063, 5.187, 6.991], [7.742, 5.521, 4.108], [3.978, 9.482, 5.031]], "O": [[8.778, 9.575, 7.433], [8.382, 0.107, 5.02], [9.322, 8.304, 1.832], [1.831, 6.984, 9.947], [7.031, 8.015, 3.278], [8.634, 4.312, 9.442], [10.05, 6.527, 5.23], [2.422, 0.961, 4.676], [4.707, 7.34, 6.328], [1.228, 8.875, 5.428], [1.447, 2.839, 2.261], [3.63, 9.335, 7.722], [6.506, 6.033, 1.689], [5.26, 1.415, 1.26], [0.77, 3.409, 9.307], [7.767, 7.722, 5.833], [6.831, 8.477, 0.749], [6.443, 3.4, 2.713], [6.767, 3.452, 5.303], [9.66, 6.729, 8.83], [1.995, 1.189, 8.337], [7.041, 6.405, 9.363], [5.594, 4.178, 7.702], [4.602, 1.604, 6.391], [2.018, 8.984, 2.927], [4.604, 7.04, 0.198], [3.896, 4.965, 5.977], [9.59, 2.089, 0.76], [3.888, 3.212, 2.612], [3.311, 10.213, 10.174], [2.456, 6.7, 4.814], [5.131, 1.38, 3.875], [5.221, 1.198, 8.913], [10.203, 0.929, 3.011], [1.42, 6.922, 7.268], [7.119, 2.185, 7.398], [7.756, 0.113, 2.479], [5.04, 6.311, 3.922], [3.642, 5.59, 8.701], [9.873, 4.3, 1.54], [2.894, 3.419, 7.693]], "Si": [[7.756, 9.322, 6.272], [10.08, 2.622, 2.332], [4.027, 4.564, 7.538], [4.083, 0.93, 5.0], [7.802, 8.789, 2.047], [2.762, 3.531, 1.496], [6.543, 6.467, 3.263], [2.374, 9.547, 4.361], [6.939, 3.771, 6.875], [1.177, 7.236, 5.719], [7.504, 3.788, 3.895], [4.644, 8.944, 6.497], [6.229, 6.993, 0.383], [5.836, 1.132, 7.402], [4.046, 6.354, 5.199], [5.228, 2.351, 2.597], [0.853, 7.499, 8.714], [2.201, 2.711, 8.949], [8.659, 0.899, 3.598], [8.361, 5.737, 8.658], [4.306, 1.274, 10.248], [9.764, 3.581, 0.051], [3.25, 6.118, 10.195], [2.509, 9.91, 8.742], [8.41, 6.239, 5.576]], "Sr": [[0.724, 9.941, 1.109], [0.81, 6.496, 2.298], [0.205, 0.553, 6.709]]}}, "structure_relaxed_by_dft": {"cubic_cell_side_angstrom": 10.278, "positions_angstrom": {"N": [[2.696, 5.139, 1.142], [3.156, 2.559, 0.076], [6.156, 9.796, 6.772], [8.786, 2.695, 3.594], [1.049, 9.158, 8.811], [8.05, 5.188, 7.002], [7.74, 5.531, 4.102], [4.002, 9.444, 5.005]], "O": [[8.796, 9.552, 7.431], [8.399, 0.114, 5.029], [9.305, 8.333, 1.796], [1.835, 6.981, 9.946], [7.03, 8.037, 3.277], [8.644, 4.327, 9.458], [10.052, 6.528, 5.261], [2.442, 0.925, 4.622], [4.708, 7.321, 6.368], [1.24, 8.868, 5.432], [1.438, 2.841, 2.263], [3.629, 9.33, 7.7], [6.481, 6.062, 1.697], [5.269, 1.42, 1.259], [0.768, 3.402, 9.314], [7.772, 7.725, 5.832], [6.81, 8.49, 0.743], [6.436, 3.409, 2.722], [6.758, 3.463, 5.303], [9.665, 6.74, 8.838], [2.009, 1.181, 8.344], [7.048, 6.415, 9.378], [5.582, 4.158, 7.701], [4.586, 1.575, 6.379], [2.009, 8.956, 2.909], [4.591, 7.048, 0.19], [3.893, 4.952, 5.974], [9.596, 2.088, 0.763], [3.88, 3.215, 2.617], [3.339, 10.192, 10.171], [2.469, 6.714, 4.827], [5.139, 1.377, 3.868], [5.208, 1.225, 8.901], [10.195, 0.945, 3.005], [1.433, 6.919, 7.277], [7.113, 2.182, 7.381], [7.753, 0.131, 2.48], [5.047, 6.328, 3.947], [3.635, 5.576, 8.696], [9.87, 4.302, 1.543], [2.892, 3.399, 7.697]], "Si": [[7.77, 9.325, 6.276], [10.078, 2.625, 2.339], [4.015, 4.546, 7.536], [4.084, 0.895, 4.98], [7.79, 8.815, 2.035], [2.75, 3.533, 1.507], [6.537, 6.497, 3.263], [2.381, 9.509, 4.338], [6.924, 3.771, 6.877], [1.187, 7.238, 5.732], [7.495, 3.796, 3.894], [4.656, 8.935, 6.486], [6.207, 7.011, 0.384], [5.824, 1.132, 7.397], [4.056, 6.358, 5.222], [5.217, 2.357, 2.592], [0.868, 7.498, 8.712], [2.197, 2.693, 8.962], [8.663, 0.897, 3.603], [8.364, 5.751, 8.677], [4.306, 1.267, 10.254], [9.768, 3.581, 0.066], [3.248, 6.108, 10.19], [2.531, 9.902, 8.746], [8.404, 6.244, 5.579]], "Sr": [[0.736, 9.989, 1.103], [0.78, 6.523, 2.215], [0.216, 0.542, 6.726]]}}, "run_times": ["a learned potential's quench at 7 K/ps in LAMMPS, 4 melts to a run, 4 runs (396 to 404 atoms): 3,288 to 3,338 s each on 4 vCPUs (Intel Xeon).", "a learned potential's quench of 6 small cells in LAMMPS (77 atoms): 180 s on 4 vCPUs (Intel Xeon).", "r²SCAN relaxation, 6 runs (77 to 82 atoms): 15 to 201 s each on 16 vCPUs (AMD EPYC, Intel Xeon).", "r²SCAN single point, 6 runs (77 to 82 atoms): 6 to 22 s each on 16 vCPUs (AMD EPYC, Intel Xeon).", "HSE06 single point, 6 runs (77 to 82 atoms): 11 to 36 s each on 16 vCPUs (AMD EPYC, Intel Xeon)."]}